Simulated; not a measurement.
{"formula": "Ca5In2N4", "space_group": "Cmce", "property": "plasma frequency and Fermi velocity", "method": {"name": "r²SCAN", "program": "The DFT code and BoltzTraP2 26.3.1", "known_error": "In our tests on 28 metals, its plasma frequencies missed the measured ones by 13% in the median and were mostly too high, most of all in the magnets Fe and FeSn, at 1.7 and 2.6 times the measured."}, "notes": ["BoltzTraP2 interpolated the bands from 888 irreducible k-points. The sums over the Fermi surface are at 300 K, without spin–orbit coupling. The plasma frequency is Drude's, unscreened. All electrons are taken to have one mean free path λ, which isn't calculated. Correlations that make electrons heavier are left out.", "These are the figures of the magnetic order that is given, and can change much with that order."], "caution": "Some of these results are doubtful; see the notes after them.", "structure": {"cell": {"a": 4.876, "b": 11.561, "c": 14.76}, "sites": [["Ca", "4a", 0, 0, 0], ["Ca", "8f", 0, 0.1263, 0.326], ["Ca", "8f", 0, 0.2309, 0.5753], ["In", "8f", 0, 0.0919, 0.8043], ["N", "8f", 0, 0.0913, 0.1543], ["N", "8f", 0, 0.1944, 0.926]], "relaxed_in": "r²SCAN", "starting_structure": "a guess, made by putting other elements into another crystal's structure, and relaxing or resizing it with learned potentials"}, "values": {"plasma_frequency_eV": 2.2, "rms_fermi_velocity_1e5_m_per_s": 4.57, "resistivity_times_mean_free_path_1e-16_ohm_m2": 54.8, "lowest_plasma_frequency_eV": 0.23, "highest_plasma_frequency_eV": 3.75, "resistivity_times_mean_free_path_along_best_axis_1e-16_ohm_m2": 18.8, "resistivity_times_mean_free_path_along_worst_axis_1e-16_ohm_m2": null}, "ground_state": {"method": "r²SCAN", "program": "dft", "energy_above_hull_meV_per_atom": 8, "magnetic_order": "antiferromagnetic", "kind_of_order_is_decided_in_this_method": false}, "notes_on_the_results": {"notes": ["The plasma frequency is 3.75 eV along a, 0.61 along c and 0.23 along b, with a root mean square of 2.20. On their own k-mesh, these sums have 0.17 states per eV and atom at the Fermi level.", "The resistivity times λ is 18.8 × 10⁻¹⁶ Ω m² along a, 883 along c and 3500 along b, with a harmonic mean of 54.8. A product of over 999 isn't given as a value, since it is only rough, and the k-mesh's noise can make it far too low.", "Its free electrons move almost only along one direction. Such a metal often opens a gap by a Peierls distortion, which needs a larger cell or less symmetry than the relaxation allows.", "The remaining notes are on the crystal's structure and ground state.", "The magnetic order is undecided, since the lowest states are too close to rank with confidence. Each spin is spread over several atoms or lies between them. The spin density's absolute value adds up to 0.56 μB per formula unit, and the moments within atomic spheres, without their signs, to 0.11. The state that counts as parallel spins has a net moment of 0.58 μB per formula unit. DFT often gives a metal weak moments that the real one lacks, so this one's may not be real.", "Another opposed order of its spins, which wasn't relaxed, may lie as low, and would have somewhat different moments and bands."]}, "run_times": {"this_property": ["r²SCAN single point with band energies, 11 runs (44 atoms, 120 k-points, spin-polarised): from 6.7 min (bands at 141 k-points) to 21 min (bands at 296 k-points) on 16 vCPUs (Intel Xeon), summing to 2.1 h.", "BoltzTraP2, band interpolation and Boltzmann transport, 5 runs (44 atoms, 12 bands): from 3 s (141 irreducible k-points) to 6 s (888 irreducible k-points) on 16 vCPUs, summing to 21 s.", "Together these used 34 vCPU-hours."]}}